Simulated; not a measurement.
{"reaction": "HfCpCl3 + Si(OOH)(OSiH3)3 → Hf(OOSi(OSiH3)3)Cl3 + CpH", "site": "Si(OOH)(OSiH3)3 stands for a hydroperoxide. The surface is silica.", "what": "Exchange. It breaks Hf–C and H–O, and makes Hf–O and H–C.", "abbreviations": {"CpH": "cyclopentadiene, C5H6", "Cp": "cyclopentadienyl, C5H5"}, "about": "In area-selective deposition, unwanted growth often starts at a few sites or flaws of the surface that should stay bare. This is one first reaction at such a site, of a precursor, a fragment of one, an inhibitor, a co-reactant or a by-product. The second reactant is a small molecule that stands for one site of a surface, and its other groups only cap the bonds that would go on into the solid. It's free in the gas, so it lacks the solid's stiffness, crowding and neighbouring sites, and a cap that bends round and binds can set a value or a trend. Each molecule is taken as a monomer, though some dimerise, as many of Al's do. The entropies and rates are those of two free molecules, so they don't give a chance of sticking to a surface. The reaction was listed by rule, so the same pair may react faster in another way, and its molecules may never have been made. A complex may be held by a cap, and needn't be the lowest. Formulas show which atoms were joined at the start, and no multiple bonds.", "method": {"program": "PySCF 2.15.1, in Gaussian basis sets with density fitting. Elements beyond Kr have scalar-relativistic core potentials, and lighter ones no relativity.", "search": "The learned potential OrbMol-v2 searched each molecule's shapes, conformers and spins. It sought the path from random guesses with the bonds half made, and by drawing the free molecules together, and followed each saddle down on both sides. Isomers of one complex are taken to interconvert freely.", "structures": "The lowest few forms of each molecule and the lowest path's saddles were relaxed in ωB97X-D3(BJ), in def2-TZVP with def2-SVP on C and H. So were that path's intermediates, and the reactants' complex and the deepest one where the potential binds them by over 34 kJ/mol, in one whole spin. That functional also gave the harmonic vibrations (by finite differences), the dipoles, the Mayer bond orders and the Hirshfeld charges, whose free atoms are spherical, spin-restricted Hartree–Fock ones.", "energies": "Single points on those structures in def2-TZVPD, with no counterpoise correction. ωB97M-V is the main method, and each molecule has the spin that is lowest in it. Open shells are unrestricted, and so is a singlet saddle, pair's complex or molecule with a partly filled d shell, where ωB97X-D3(BJ) finds that lower. Those states were tested for stability only in that functional, from which the others start. The d⁰ molecules of Cr, Ru and Os were tested too, unless a doubt says otherwise, but are taken as open shells only where all four functionals prefer that by 8 kJ/mol or more, since exact exchange favours it. Other singlet molecules are restricted and untested. r²SCAN has no exact exchange, and usually puts barriers too low. Spin–orbit coupling is left out, but for the levels of free O, OH and halogen atoms, which are from separate first-order PBE0 runs in our DFT code.", "thermal_terms": "Ideal gases at 1 bar, of rigid rotors with unscaled harmonic vibrations, each in one conformer. The entropy of modes under about 100 cm⁻¹ is damped by Grimme's formula. All the methods share these terms.", "rates": "Transition-state theory from the free reactants over each saddle, with Eckart's tunnelling. That is in series with their meeting, as hard spheres 5 Å across, and with the products' parting, by detailed balance with such a meeting (or for a single product, with its falling apart at kT/h). They're forward rates, in the limit of high pressure, with any complex in a steady state. An error of 10 kJ/mol changes one eightfold at 300 °C. The shared entropies' error can be tenfold too, and isn't in the spread."}, "known_errors": ["Against measurements on small molecules, ωB97M-V missed three of our five marks. Its reaction enthalpies are off by 7 kJ/mol on average (8%) in 27 cases with no transition metal, which passed, and by 20 (24%) in 14 with one, which missed. Its 16 rates of abstraction are off threefold on average, which passed. Its 12 other rates are off twentyfold, and their changes between like cases by 106%, which missed. The worst are its only two of transition metals: Ti(NMe2)4 with NH3 is ten million times too slow, for no known reason, and Fe(CO)4 with H2, which changes spin, 20,000 times too fast. Its 20 activation energies are off by 7 kJ/mol (42%), which missed. In that order CCSD(T), which lacks that Ti case, is off by 6%, 16%, elevenfold, eightfold and 21%. Four more cases have no calculated rate. Nearly all the rates are of silanes and germanes, and none is of Mo, W, Ru, Rh or Ir, nor of an exchange between centres, a silylation, an addition to an oxo or a transfer of O.", "In 47 random cases with a rate, most of them small, a separate search from other random starts gave one over ten times higher in 1 (2%), by 300,000 times, and over ten times lower in 2.", "DFT refines only the potential's lowest saddle for a stage, unless that fails. ", "No site's model was checked against a measurement on a surface. So a small difference between two sites may be chance."], "molecules": {"HfCpCl3": {"spin": "singlet", "reacting_bonds": ["Hf–C 2.47 Å, order 0.37; summed over that group's 5 donor atoms, 1.82"], "charges_e": ["Hf +0.56"], "dipole_D": 4.32, "symmetry_number": 1}, "Si(OOH)(OSiH3)3": {"spin": "singlet", "reacting_bonds": ["H–O 0.97 Å, order 0.96"], "dipole_D": 1.13, "symmetry_number": 1}, "Hf(OOSi(OSiH3)3)Cl3": {"spin": "singlet", "reacting_bonds": ["Hf–O 2.04 Å, order 0.79"], "charges_e": ["Hf +0.63"], "dipole_D": 5.13, "symmetry_number": 1}, "CpH": {"spin": "singlet", "reacting_bonds": ["H–C 1.11 Å, order 0.92"], "dipole_D": 0.49, "symmetry_number": 2}}, "reaction_enthalpy_at_298_K_kJ_mol": {"ωB97M-V": -15.2, "PW6B95-D3(BJ)": -15.9, "PBE0-D3(BJ)": -6.0, "r²SCAN-D4": -18.4, "range": "12.4 kJ/mol, 89% of their mean size", "signs": "agree"}, "of_which_zero_point_kJ_mol": -3.1, "reaction_entropy_at_298_K_J_mol_K": -52.0, "ωB97M-V_reaction_free_energy_at_1_bar_kJ_mol": {"100 °C": 3.8, "200 °C": 8.3, "300 °C": 12.7, "400 °C": 17.1}, "paths": [{"whole_spin": "singlet", "tries": 224, "path": "The lowest found. A lower one may exist.", "stages": [{"saddle_between": "the reactants' complex and the products' complex, by descents on the potential, whose saddle is like this one", "imaginary_mode_cm-1": "1107i", "enthalpy_over_the_free_reactants_at_298_K_kJ_mol": {"ωB97M-V": 46.2, "PW6B95-D3(BJ)": 44.3, "PBE0-D3(BJ)": 38.4, "r²SCAN-D4": 23.2, "range": "23.0 kJ/mol, 60% of their mean size", "signs": "agree"}, "of_which_zero_point_kJ_mol": -12.2, "entropy_at_298_K_J_mol_K": -230.5, "parting": ["Hf–C 2.51 Å, order 0.44; summed over that group's 5 donor atoms, 0.76", "H–O 1.24 Å, order 0.41"], "forming": ["Hf–O 2.17 Å, order 0.50", "H–C 1.39 Å, order 0.47"], "other_bonds_between_the_two": ["Hf–O 2.24 Å, order 0.29"], "charge_on_the_first_reactants_atoms_e": -0.05, "structure_Å": "Hf 0.00 0.00 0.00; C 0.58 -1.71 -2.52; H 1.64 -1.60 -2.73; C 0.02 -2.14 -1.30; H 0.58 -2.59 -0.48; C -1.43 -2.17 -1.45; H -2.13 -2.49 -0.69; C -1.73 -1.73 -2.73; H -2.73 -1.61 -3.15; C -0.49 -1.37 -3.40; H -0.39 -1.14 -4.46; Cl -1.06 -1.23 1.71; Cl -0.62 2.10 0.92; Cl 2.26 -0.20 0.59; O -0.68 0.78 -1.91; H -0.62 -0.15 -2.74; O 0.71 1.14 -1.79; Si 1.03 2.67 -2.47; O 0.88 2.48 -4.06; Si 1.57 1.56 -5.25; H 2.51 2.39 -6.03; H 2.30 0.42 -4.63; H 0.49 1.04 -6.11; O 0.02 3.75 -1.92; Si -1.52 4.27 -1.62; H -1.89 5.20 -2.72; H -1.54 4.98 -0.33; H -2.46 3.12 -1.62; O 2.55 2.90 -2.03; Si 3.39 3.27 -0.64; H 2.47 3.22 0.52; H 4.49 2.29 -0.50; H 3.94 4.64 -0.80"}], "lowest_complexes_found": [{"what": "the reactants' complex", "enthalpy_over_the_free_reactants_at_298_K_kJ_mol": {"ωB97M-V": -60.2, "PW6B95-D3(BJ)": -67.9, "PBE0-D3(BJ)": -52.5, "r²SCAN-D4": -48.5, "range": "19.4 kJ/mol, 34% of their mean size", "signs": "agree"}, "entropy_at_298_K_J_mol_K": -250.2, "parting": ["Hf–C 2.46 Å, order 0.41; summed over that group's 5 donor atoms, 1.97", "H–O 0.99 Å, order 0.89"], "forming": ["Hf–O 3.18 Å, order 0.06", "H–C 3.17 Å, order 0.00"], "other_bonds_between_the_two": ["Hf–O 2.33 Å, order 0.28", "Hf–H 2.45 Å, order 0.14"], "charge_on_the_first_reactants_atoms_e": -0.08}]}], "rates": {"°C": [100, 200, 300, 400], "log10_rate_constant_cm3_per_molecule_and_s": {"ωB97M-V": [-24.6, -23.3, -22.4, -21.7], "PW6B95-D3(BJ)": [-24.4, -23.1, -22.2, -21.5], "PBE0-D3(BJ)": [-23.5, -22.4, -21.7, -21.1], "r²SCAN-D4": [-21.4, -20.8, -20.3, -19.9], "range": [3.2, 2.5, 2.1, 1.8]}, "ωB97M-V_log10_chance_per_collision": [-14.9, -13.6, -12.7, -12.1], "ωB97M-V_limited_at_300_°C_by": "a saddle", "ωB97M-V_tunnelling_factor_at_the_highest_saddle": [2.4, 1.7, 1.4, 1.3]}, "doubts": ["Some of these results are doubtful; see the notes after them."], "notes_on_the_results": {"doubts": ["In the product the new group has bent back and binds the metal again (Hf–O 2.22 Å, order 0.39; Hf–O 2.40 Å, order 0.22), which lowers its enthalpy and entropy. A surface may not allow that, unless it's by a neighbouring group of the site itself.", "The highest saddle is also held by another of the model's groups (Hf–O 2.24 Å, order 0.29). Unless that is a neighbouring group of the site itself, a surface may not offer it, so the saddle may lie too low.", "On the potential the singlet saddle's descent towards the reactants stops in a strained form, about 50 kJ/mol over them. The way between the two wasn't sought, so the barrier may be higher."]}, "run_times": ["search over shapes, conformers and spins, with the learned potential OrbMol-v2, 4 runs (11 to 22 atoms): 20 to 123 s each on 4 vCPUs (AMD EPYC, Intel Xeon).", "ωB97X-D3(BJ) relaxations and vibrations, and single points in four functionals, in PySCF (14 atoms): 1,043 s on 8 vCPUs (AMD EPYC).", "ωB97X-D3(BJ) relaxations and vibrations, and single points in four functionals, in PySCF (19 atoms): 965 s on 16 vCPUs (AMD EPYC).", "ωB97X-D3(BJ) relaxations and vibrations, and single points in four functionals, in PySCF (22 atoms): 2,773 s on 32 vCPUs (AMD EPYC).", "ωB97X-D3(BJ) relaxations and vibrations, and single points in four functionals, in PySCF (11 atoms): 154 s on 4 vCPUs (AMD EPYC).", "search for a reaction's path, with the learned potential OrbMol-v2, 2 runs (33 atoms): 1,100 to 1,532 s each on 16 vCPUs (AMD EPYC, Intel Xeon).", "ωB97X-D3(BJ) saddle search and vibrations, and single points in four functionals, in PySCF (33 atoms): 9,205 s on 32 vCPUs (Intel Xeon).", "ωB97X-D3(BJ) relaxation of a complex, its vibrations, and single points in four functionals, in PySCF (33 atoms): 10,933 s on 32 vCPUs (AMD EPYC)."]}